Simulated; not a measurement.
{"material": "I4/mcm TiSb₂(110) on P4/nmm NdOCl(001)", "family": "metals on semiconductors and insulators", "design": {"substrate": "NdOCl", "film": "TiSb2", "fit": 1}, "method": "One abrupt interface between two stoichiometric slabs in vacuum, at 0 K, with the film strained to the substrate. Indices are on the axes of each space group's standard setting. Each crystal was relaxed beforehand in r²SCAN+rVV10 in VASP. The learned potential PET-MAD ranked its faces and endings, and with D3 chose the arrangement, and but for magnetic metals and some other magnets set the film's thinning and inner displacements and each slab's far face, which DFT holds as they are. r²SCAN+rVV10 in our DFT code (PAW, 480 eV, dipole correction) relaxed up to 6 Å on each side of the interface, and the same atoms of each slab alone, for up to three pairs of endings. The values are those of the pair with the highest work of separation less the cost of its two cuts, which is the potential's less what the bare slabs gain in DFT. Band edges are those of the unstrained bulk crystals in HSE06, plus any spin–orbit shift from r²SCAN in VASP, lined up by the atoms' potentials in each slab's middle, and followed to the interface along any field there.", "check_against_measurements": {"summary": "The barriers were compared with published measurements on 249 pairs, whatever face was measured and with a pair's two barriers related by its measured gap, and were 0.45 eV off for electrons and 0.53 for holes (root mean square), with the largest misses on wide gaps. Their differences between two substrates under one metal beat predicting none, though for electrons only narrowly without the gaps of over 5 eV, but those between two metals on one substrate didn't: they were 0.44 eV off against 0.38, though 70% of those measured at 0.2 eV or more had the right sign. The works were compared with those of 62 pairs, mostly from liquid drops on ceramics or glass and then raised by 28% (the median by which the solid metals' calculated surface energies exceed their liquids' measured surface tensions), and were 0.76 J/m² too high on average, most of all on nitrides, SiC and diamond, and their differences were worse than predicting none (1.04 against 0.54 J/m²). The dipole is unchecked. Where two metals' barriers were calculated to differ by 0.65 eV or more, the measured difference was typically a third of that, so a ranking of metals is the calculation's, and may not hold in real contacts. The 25 electron barriers that were calculated at 0.6 eV or less, with 1.5 eV or more for holes, were 0.5 eV too low on average. About a fifth of the library was added after this comparison: most of its magnets, ordered alloys and semimetals, every crystal of over 24 atoms, and those with Pr, Nd or a noble gas. Eleven electron barriers with those metals, seven of them Cr's, were then 0.77 eV off, or 0.43 without Cr on BN, which was 2.2 eV too low. Three more were stopped unfinished.", "properties": {"electron barrier": {"bar": "missed, with an error in a change of substrate of 0.63 eV, against a bar of 0.40 and 1.31 for predicting no change", "least_change_taken_as_resolved": "0.65 eV"}, "hole barrier": {"bar": "missed, with an error in a change of substrate of 0.80 eV, against a bar of 0.40 and 1.71 for predicting no change", "least_change_taken_as_resolved": "0.8 eV"}}, "failed": {"a barrier's change between two metals on one substrate": "an error of 0.44 eV, against a bar of 0.40 and 0.38 for predicting no change", "work of separation": "an error in a change of 1.04 J/m², against a bar of 0.45 and 0.54 for predicting no change"}}, "known_limit": "Against measurements of liquid metals on crystals with a gap, this method's works of separation did worse than predicting no change. They are those of ideal, clean faces, and can be many times the measured ones, above all on diamond, SiC and nitrides.", "warnings": ["The 4f electrons of Nd are held in the core, as for a trivalent atom, by pslibrary's PAW files with an added f projector that was set by agreement with VASP.", "In real NdOCl, 4f levels can lie inside this gap, which may then be narrower by half an eV or more, and neither code has them.", "Nothing tests how far the two crystals would react in time, or whether this interface could be grown. Other faces, endings or oxygen contents can give very different values."], "caution": "Some of these results are doubtful; see the notes after them.", "substrate": {"formula": "NdOCl", "space_group": "P4/nmm", "lattice_lengths_A": [4.031, 4.031, 6.765], "face": "(001)", "cells_in_the_ending": 1, "outer_planes_before_relaxing": "Cl, Nd at 1.3 Å, O₂ at 2.5 Å", "on_the_relaxed_bare_face": "each element's outermost atom lies at a depth of 0.0 Å for Cl, 1.4 Å for Nd and 2.6 Å for O", "hse06_gap_eV": 5.94, "r2scan_rvv10_gap_without_spin_orbit_coupling_eV": 5.06, "spin_orbit_coupling_included": true, "bare_ionisation_energy_eV": 8.0, "bare_electron_affinity_eV": 2.06}, "film": {"formula": "TiSb2", "space_group": "I4/mcm", "lattice_lengths_A": [6.677, 6.677, 5.785], "face": "(110)", "cells_in_the_ending": 1, "outer_planes_before_relaxing": "Sb, Ti₂ at 0.9 Å, Sb at 1.9 Å", "on_the_relaxed_bare_face": "each element's outermost atom lies at a depth of 0.0 Å for Sb and 1.2 Å for Ti", "note": "The lattice lengths are the unstrained crystal's, and the bare levels the strained film's.", "bare_work_function_eV": 4.62}, "fit": "3 cells of TiSb₂(110) on 5 of NdOCl(001), with [001] along [110], in 81.3 Å² and 144 atoms; the film is strained by +0.6% and −1.4% in the plane and +0.4% along its normal", "values": {"electron_barrier_eV": 1.72, "hole_barrier_eV": 4.22, "work_of_separation_J_per_m2": 0.37, "shortest_distance_across_A": 2.51, "interface_dipole_eV": 0.84}, "standard_errors": {}, "definitions": {"electron_barrier_eV": "The substrate's conduction edge less the Fermi level.", "hole_barrier_eV": "The Fermi level less the substrate's valence edge.", "work_of_separation_J_per_m2": "The energy to part the interface into two relaxed slabs, with the film still strained.", "shortest_distance_across_A": "The shortest distance between an atom of the substrate and one of the film.", "interface_dipole_eV": "How far joining raises the film's levels against the substrate's, from where a common vacuum level puts them."}, "search": ["the learned potential PET-MAD, with D3's dispersion, relaxed 32 placings of 2 pairs of endings, and has a work of separation of 0.40 J/m² for this one", "NdOCl ends, before relaxing and in one cell of its face, in Cl, Nd at 1.3 Å, O₂ at 2.5 Å", "TiSb₂ ends, before relaxing and in one cell of its face, in Sb, Ti₂ at 0.9 Å, Sb at 1.9 Å", "the potential has no spin, and was given La in place of Nd"], "other_endings": ["in the same DFT with TiSb₂ ending in Sb₂, Sb at 1.4 Å, Ti₂ at 2.4 Å, which ranks 0.20 J/m² behind: electron barrier 2.97 eV, hole barrier 2.97 eV, dipole −0.05 eV and work of separation 0.23 J/m², with a bare work function of 4.98 eV for TiSb₂ and Sb–Cl nearest across (its joined cell's furthest atom, of Sb, moved 0.24 Å)"], "bonding": "shortest distance across 2.51 Å (Ti–Cl, the film's atom first); contacts within 1.17 times their covalent radii and 0.7 Å of both atoms' shortest: Ti–Cl 7.4 per nm² at 2.51–2.92 Å, Sb–Nd 6.2 per nm² at 3.45–3.74 Å", "structure": {"cell_A": [[4.031, 4.031, 0.0], [-12.094, 8.062, 0.0], [0.0, 0.0, 48.0]], "symbols": "Cl Nd O O Nd Cl Cl Nd O O Nd Cl Cl Nd O O Nd Cl Cl Nd O O Nd Cl Cl Nd O O Nd Cl Cl Nd O O Nd Cl Cl Nd O O Nd Cl Cl Nd O O Nd Cl Cl Nd O O Nd Cl Cl Nd O O Nd Cl Cl Nd O O Nd Cl Cl Nd O O Nd Cl Cl Nd O O Nd Cl Cl Nd O O Nd Cl Cl Nd O O Nd Cl Sb Sb Sb Ti Ti Sb Sb Sb Sb Ti Ti Sb Sb Sb Sb Ti Ti Sb Sb Sb Sb Ti Ti Sb Sb Sb Sb Ti Ti Sb Sb Sb Sb Ti Ti Sb Sb Sb Sb Ti Ti Sb Sb Sb Sb Ti Ti Sb Sb Sb Sb Ti Ti Sb", "substrate_atoms": 90, "positions_from_the_learned_potential_A": [[-6.05, 8.06, 7.17], [-8.06, 10.08, 8.6], [-8.06, 8.06, 9.85], [-6.04, 10.08, 9.85], [-6.04, 8.06, 11.09], [-8.06, 10.08, 12.48], [-6.05, 8.06, 14.21], [-8.06, 10.08, 15.54], [-8.06, 8.06, 16.73], [-6.05, 10.08, 16.73], [-6.05, 8.06, 17.91], [-8.06, 10.08, 19.24], [-6.05, 8.06, 20.98], [-8.1, 10.06, 22.31], [-8.05, 8.06, 23.66], [-6.03, 10.12, 23.56], [-5.99, 8.2, 24.8], [-8.31, 9.97, 26.28], [-2.02, 4.03, 7.17], [-4.03, 6.05, 8.6], [-4.03, 4.03, 9.85], [-2.01, 6.05, 9.85], [-2.01, 4.03, 11.09], [-4.03, 6.05, 12.48], [-2.02, 4.03, 14.21], [-4.03, 6.05, 15.54], [-4.03, 4.03, 16.73], [-2.02, 6.05, 16.73], [-2.02, 4.03, 17.91], [-4.03, 6.05, 19.24], [-2.02, 4.03, 20.98], [-3.98, 6.1, 22.34], [-3.98, 4.05, 23.56], [-2.01, 6.06, 23.66], [-2.03, 3.96, 24.82], [-3.56, 7.59, 27.0], [-6.05, 4.03, 7.17], [-8.06, 6.05, 8.6], [-4.03, 8.06, 9.85], [-6.04, 6.05, 9.85], [-6.04, 4.03, 11.09], [-8.06, 6.05, 12.48], [-6.05, 4.03, 14.21], [-8.06, 6.05, 15.54], [-4.03, 8.06, 16.73], [-6.05, 6.05, 16.73], [-6.05, 4.03, 17.91], [-8.06, 6.05, 19.24], [-6.05, 4.03, 20.98], [-8.01, 6.1, 22.34], [-3.96, 8.15, 23.64], [-5.95, 6.11, 23.64], [-5.9, 4.08, 24.81], [-6.52, 6.52, 27.0], [-10.08, 8.06, 7.17], [0.0, 2.02, 8.6], [-12.09, 8.06, 9.85], [-10.07, 10.08, 9.85], [-10.08, 8.06, 11.09], [0.0, 2.02, 12.48], [-10.08, 8.06, 14.21], [0.0, 2.02, 15.54], [0.0, 0.0, 16.73], [2.02, 2.02, 16.73], [-10.08, 8.06, 17.91], [0.0, 2.02, 19.24], [-10.08, 8.06, 20.98], [-0.05, 1.96, 22.32], [-8.11, 12.02, 23.57], [-10.12, 10.02, 23.55], [-10.14, 8.05, 24.82], [-0.19, 1.82, 26.04], [2.02, 4.03, 7.17], [0.0, 6.05, 8.6], [0.0, 4.03, 9.85], [-2.01, 2.02, 9.85], [2.02, 4.03, 11.09], [-0.0, 6.05, 12.48], [2.02, 4.03, 14.21], [-0.0, 6.05, 15.54], [0.0, 4.03, 16.73], [-2.02, 2.02, 16.73], [2.02, 4.03, 17.91], [-0.0, 6.05, 19.24], [2.02, 4.03, 20.98], [-0.01, 6.01, 22.32], [-0.05, 3.99, 23.55], [-2.08, 1.97, 23.57], [1.94, 3.95, 24.82], [-0.1, 5.8, 26.29], [-3.23, 3.36, 40.83], [-5.39, 5.51, 40.83], [-0.93, 1.08, 39.53], [-1.62, 3.76, 38.45], [0.4, 5.77, 38.45], [-4.3, 4.43, 37.61], [-12.0, 8.11, 36.11], [-1.97, 2.09, 36.11], [-4.3, 4.43, 34.67], [0.4, 5.78, 33.74], [-1.61, 3.76, 33.74], [-0.94, 1.08, 32.83], [-3.3, 3.4, 31.4], [-5.33, 5.45, 31.34], [-0.92, 1.1, 29.73], [-1.56, 3.8, 29.21], [0.41, 5.83, 29.03], [-3.93, 4.48, 27.95], [-9.95, 10.08, 40.83], [-0.01, 4.16, 40.83], [-7.64, 7.8, 39.53], [-8.33, 10.48, 38.45], [-10.34, 8.46, 38.45], [1.07, 3.09, 37.61], [-6.63, 6.76, 36.11], [-8.69, 8.81, 36.11], [1.07, 3.09, 34.67], [-10.35, 8.46, 33.74], [-8.33, 10.48, 33.74], [-7.66, 7.78, 32.83], [-9.96, 10.17, 31.44], [0.09, 4.15, 31.43], [-7.67, 7.81, 29.88], [-8.28, 10.49, 29.03], [-10.32, 8.53, 29.21], [1.23, 3.25, 28.28], [-4.58, 8.74, 40.83], [-6.73, 10.88, 40.83], [-2.27, 6.46, 39.53], [-6.99, 5.11, 38.45], [-4.97, 7.12, 38.45], [-5.64, 9.81, 37.61], [-1.25, 5.42, 36.11], [-3.32, 7.47, 36.11], [-5.64, 9.81, 34.67], [-4.97, 7.12, 33.74], [-6.99, 5.1, 33.74], [-2.29, 6.45, 32.83], [-4.63, 8.78, 31.35], [-6.67, 10.8, 31.4], [-2.27, 6.43, 29.87], [-6.94, 5.08, 29.0], [-5.0, 7.17, 29.0], [-5.6, 10.19, 27.95]], "relaxed_positions_A": [[-6.05, 8.06, 7.17], [-8.06, 10.08, 8.6], [-8.06, 8.06, 9.85], [-6.04, 10.08, 9.85], [-6.04, 8.06, 11.09], [-8.06, 10.08, 12.48], [-6.05, 8.06, 14.21], [-8.06, 10.08, 15.54], [-8.06, 8.06, 16.73], [-6.05, 10.08, 16.73], [-6.05, 8.06, 17.91], [-8.06, 10.08, 19.24], [-6.05, 8.06, 20.98], [-8.1, 10.05, 22.3], [-8.06, 8.05, 23.56], [-6.03, 10.11, 23.48], [-6.02, 8.18, 24.68], [-8.33, 9.95, 26.08], [-2.02, 4.03, 7.17], [-4.03, 6.05, 8.6], [-4.03, 4.03, 9.85], [-2.01, 6.05, 9.85], [-2.01, 4.03, 11.09], [-4.03, 6.05, 12.48], [-2.02, 4.03, 14.21], [-4.03, 6.05, 15.54], [-4.03, 4.03, 16.73], [-2.02, 6.05, 16.73], [-2.02, 4.03, 17.91], [-4.03, 6.05, 19.24], [-2.02, 4.03, 20.98], [-4.0, 6.09, 22.33], [-3.99, 4.04, 23.48], [-2.03, 6.05, 23.56], [-2.02, 3.95, 24.68], [-3.52, 7.66, 26.88], [-6.05, 4.03, 7.17], [-8.06, 6.05, 8.6], [-4.03, 8.06, 9.85], [-6.04, 6.05, 9.85], [-6.04, 4.03, 11.09], [-8.06, 6.05, 12.48], [-6.05, 4.03, 14.21], [-8.06, 6.05, 15.54], [-4.03, 8.06, 16.73], [-6.05, 6.05, 16.73], [-6.05, 4.03, 17.91], [-8.06, 6.05, 19.24], [-6.05, 4.03, 20.98], [-8.02, 6.08, 22.33], [-3.98, 8.13, 23.57], [-5.98, 6.1, 23.57], [-5.93, 4.05, 24.68], [-6.44, 6.56, 26.88], [-10.08, 8.06, 7.17], [0.0, 2.02, 8.6], [-12.09, 8.06, 9.85], [-10.07, 10.08, 9.85], [-10.08, 8.06, 11.09], [0.0, 2.02, 12.48], [-10.08, 8.06, 14.21], [0.0, 2.02, 15.54], [0.0, 0.0, 16.73], [2.02, 2.02, 16.73], [-10.08, 8.06, 17.91], [0.0, 2.02, 19.24], [-10.08, 8.06, 20.98], [-0.06, 1.96, 22.29], [-8.11, 12.02, 23.46], [-10.13, 10.02, 23.45], [-10.16, 8.06, 24.68], [-0.22, 1.79, 25.89], [2.02, 4.03, 7.17], [0.0, 6.05, 8.6], [0.0, 4.03, 9.85], [-2.01, 2.02, 9.85], [2.02, 4.03, 11.09], [0.0, 6.05, 12.48], [2.02, 4.03, 14.21], [0.0, 6.05, 15.54], [0.0, 4.03, 16.73], [-2.02, 2.02, 16.73], [2.02, 4.03, 17.91], [0.0, 6.05, 19.24], [2.02, 4.03, 20.98], [-0.02, 6.01, 22.3], [-0.05, 3.98, 23.45], [-2.08, 1.96, 23.46], [1.94, 3.95, 24.68], [-0.13, 5.78, 26.07], [-3.17, 3.43, 40.72], [-5.32, 5.57, 40.72], [-0.86, 1.15, 39.42], [-1.55, 3.83, 38.33], [0.47, 5.84, 38.34], [-4.24, 4.5, 37.49], [-11.94, 8.18, 36.0], [-1.91, 2.16, 36.0], [-4.24, 4.5, 34.56], [0.46, 5.84, 33.62], [-1.55, 3.83, 33.63], [-0.86, 1.16, 32.7], [-3.25, 3.48, 31.28], [-5.28, 5.5, 31.21], [-0.85, 1.17, 29.57], [-1.49, 3.85, 29.1], [0.44, 5.93, 28.93], [-3.83, 4.52, 27.75], [-9.89, 10.15, 40.72], [0.05, 4.23, 40.72], [-7.58, 7.87, 39.42], [-8.27, 10.55, 38.33], [-10.28, 8.53, 38.34], [1.14, 3.16, 37.49], [-6.56, 6.83, 36.0], [-8.63, 8.88, 36.0], [1.14, 3.16, 34.56], [-10.29, 8.53, 33.62], [-8.27, 10.54, 33.63], [-7.59, 7.85, 32.71], [-9.89, 10.25, 31.32], [0.17, 4.22, 31.32], [-7.63, 7.84, 29.79], [-8.18, 10.52, 28.92], [-10.26, 8.59, 29.1], [1.38, 3.4, 28.04], [-4.51, 8.81, 40.72], [-6.67, 10.95, 40.72], [-2.21, 6.53, 39.42], [-6.93, 5.17, 38.33], [-4.91, 7.18, 38.34], [-5.58, 9.87, 37.49], [-1.19, 5.49, 36.0], [-3.25, 7.54, 36.0], [-5.58, 9.87, 34.56], [-4.91, 7.19, 33.62], [-6.92, 5.17, 33.63], [-2.23, 6.52, 32.71], [-4.57, 8.83, 31.21], [-6.61, 10.86, 31.27], [-2.24, 6.48, 29.79], [-6.92, 5.12, 28.87], [-4.97, 7.19, 28.87], [-5.56, 10.27, 27.75]], "largest_force_eV_per_A": 0.05}, "notes_on_the_results": {"warnings": ["The joined cell has rearranged, moving an atom of Cl in NdOCl by 1.9 Å, and another search could end elsewhere.", "The crystals have begun to react or mix, and the values include that. These atoms have lost at least half of their shortest bonds to their own crystal, and are bonded to the other: 2 Cl of NdOCl (from Nd to Ti)."]}, "run_times": ["structure search with the learned potential PET-MAD and D3 (144 atoms): 373 s on 16 vCPUs (AMD EPYC).", "r²SCAN+rVV10 potentials and edges of a bulk crystal in our DFT code (6 atoms): 5 s on 16 vCPUs (AMD EPYC).", "HSE06 band edges of a bulk crystal in our DFT code (6 atoms): 30 s on 16 vCPUs (Intel Xeon).", "r²SCAN+rVV10 relaxation of a slab in our DFT code, 5 runs (54 to 144 atoms): 53 to 753 s each on 16 vCPUs (AMD EPYC, Intel Xeon).", "r²SCAN+rVV10 single point of a slab in our DFT code, 5 runs (54 to 144 atoms): 39 to 276 s each on 16 vCPUs (AMD EPYC, Intel Xeon)."]}